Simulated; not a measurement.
{"material": "Fm-3m Pt(110) on P-3m1 La₂O₃(01-11)", "family": "metals on semiconductors and insulators", "design": {"substrate": "La2O3", "film": "Pt", "fit": 1}, "method": "One abrupt interface between two stoichiometric slabs in vacuum, at 0 K, with the film strained to the substrate. Indices are on the axes of each space group's standard setting. Each crystal was relaxed beforehand in r²SCAN+rVV10 in VASP. The learned potential PET-MAD ranked its faces and endings, and with D3 chose the arrangement, and but for magnetic metals and some other magnets set the film's thinning and inner displacements and each slab's far face, which DFT holds as they are. r²SCAN+rVV10 in our DFT code (PAW, 480 eV, dipole correction) relaxed up to 6 Å on each side of the interface, and the same atoms of each slab alone, for up to three pairs of endings. The values are those of the pair with the highest work of separation less the cost of its two cuts, which is the potential's less what the bare slabs gain in DFT. Band edges are those of the unstrained bulk crystals in HSE06, plus any spin–orbit shift from r²SCAN in VASP, lined up by the atoms' potentials in each slab's middle, and followed to the interface along any field there.", "check_against_measurements": {"summary": "The barriers were compared with published measurements on 249 pairs, whatever face was measured and with a pair's two barriers related by its measured gap, and were 0.45 eV off for electrons and 0.53 for holes (root mean square), with the largest misses on wide gaps. Their differences between two substrates under one metal beat predicting none, though for electrons only narrowly without the gaps of over 5 eV, but those between two metals on one substrate didn't: they were 0.44 eV off against 0.38, though 70% of those measured at 0.2 eV or more had the right sign. The works were compared with those of 62 pairs, mostly from liquid drops on ceramics or glass and then raised by 28% (the median by which the solid metals' calculated surface energies exceed their liquids' measured surface tensions), and were 0.76 J/m² too high on average, most of all on nitrides, SiC and diamond, and their differences were worse than predicting none (1.04 against 0.54 J/m²). The dipole is unchecked. Where two metals' barriers were calculated to differ by 0.65 eV or more, the measured difference was typically a third of that, so a ranking of metals is the calculation's, and may not hold in real contacts. The 25 electron barriers that were calculated at 0.6 eV or less, with 1.5 eV or more for holes, were 0.5 eV too low on average. About a fifth of the library was added after this comparison: most of its magnets, ordered alloys and semimetals, every crystal of over 24 atoms, and those with Pr, Nd or a noble gas. Eleven electron barriers with those metals, seven of them Cr's, were then 0.77 eV off, or 0.43 without Cr on BN, which was 2.2 eV too low. Three more were stopped unfinished.", "properties": {"electron barrier": {"bar": "missed, with an error in a change of substrate of 0.63 eV, against a bar of 0.40 and 1.31 for predicting no change", "least_change_taken_as_resolved": "0.65 eV"}, "hole barrier": {"bar": "missed, with an error in a change of substrate of 0.80 eV, against a bar of 0.40 and 1.71 for predicting no change", "least_change_taken_as_resolved": "0.8 eV"}}, "failed": {"a barrier's change between two metals on one substrate": "an error of 0.44 eV, against a bar of 0.40 and 0.38 for predicting no change", "work of separation": "an error in a change of 1.04 J/m², against a bar of 0.45 and 0.54 for predicting no change"}}, "known_limit": "Against measurements of liquid metals on crystals with a gap, this method's works of separation did worse than predicting no change. They are those of ideal, clean faces, and can be many times the measured ones, above all on diamond, SiC and nitrides.", "warnings": ["Nothing tests how far the two crystals would react in time, or whether this interface could be grown. Other faces, endings or oxygen contents can give very different values."], "substrate": {"formula": "La2O3", "space_group": "P-3m1", "lattice_lengths_A": [3.924, 3.924, 6.077], "face": "(01-11)", "cells_in_the_ending": 1, "outer_planes_before_relaxing": "O, LaO at 0.8 Å, La at 1.2 Å, O at 1.9 Å", "on_the_relaxed_bare_face": "each element's outermost atom lies at a depth of 0.0 Å for O and 0.6 Å for La", "hse06_gap_eV": 5.27, "r2scan_rvv10_gap_without_spin_orbit_coupling_eV": 4.18, "spin_orbit_coupling_included": true, "bare_ionisation_energy_eV": 5.92, "bare_electron_affinity_eV": 0.65}, "film": {"formula": "Pt", "space_group": "Fm-3m", "lattice_lengths_A": [3.935, 3.935, 3.935], "face": "(110)", "cells_in_the_ending": 1, "outer_planes_before_relaxing": "Pt, Pt at 1.4 Å, Pt at 2.8 Å", "note": "The lattice lengths are the unstrained crystal's, and the bare levels the strained film's.", "bare_work_function_eV": 5.43}, "fit": "5 cells of Pt(110) on 2 of La₂O₃(01-11), with [001] along [2-1-10], in 54.6 Å² and 115 atoms; the film is strained by +0.1% and −0.3% in the plane and +0.4% along its normal", "values": {"electron_barrier_eV": 2.82, "hole_barrier_eV": 2.45, "work_of_separation_J_per_m2": 1.59, "shortest_distance_across_A": 2.05, "interface_dipole_eV": 1.95}, "standard_errors": {}, "definitions": {"electron_barrier_eV": "The substrate's conduction edge less the Fermi level.", "hole_barrier_eV": "The Fermi level less the substrate's valence edge.", "work_of_separation_J_per_m2": "The energy to part the interface into two relaxed slabs, with the film still strained.", "shortest_distance_across_A": "The shortest distance between an atom of the substrate and one of the film.", "interface_dipole_eV": "How far joining raises the film's levels against the substrate's, from where a common vacuum level puts them."}, "search": ["the learned potential PET-MAD, with D3's dispersion, relaxed 32 placings, and has a work of separation of 1.66 J/m² for this one", "La₂O₃ ends, before relaxing and in one cell of its face, in O, LaO at 0.8 Å, La at 1.2 Å, O at 1.9 Å"], "other_endings": [], "bonding": "shortest distance across 2.05 Å (Pt–O, the film's atom first); contacts within 1.17 times their covalent radii and 0.7 Å of both atoms' shortest: Pt–O 5.5 per nm² at 2.05–2.18 Å, Pt–La 5.5 per nm² at 2.92–3.64 Å", "structure": {"cell_A": [[3.924, 0.0, 0.0], [0.0, 13.926, 0.0], [0.0, 0.0, 46.08]], "symbols": "O La O La O O La O La O O La O La O O La O La O O La O La O O La O La O O La O La O O La O La O O La O La O O La O La O O La O La O O La O La O O La O La O O La O La O Pt Pt Pt Pt Pt Pt Pt Pt Pt Pt Pt Pt Pt Pt Pt Pt Pt Pt Pt Pt Pt Pt Pt Pt Pt Pt Pt Pt Pt Pt Pt Pt Pt Pt Pt Pt Pt Pt Pt Pt Pt Pt Pt Pt Pt", "substrate_atoms": 70, "positions_from_the_learned_potential_A": [[1.96, 5.97, 6.93], [3.92, 4.84, 7.51], [1.97, 2.83, 7.94], [3.92, 1.05, 8.07], [1.96, 13.87, 8.72], [0.0, 4.35, 9.79], [1.96, 3.18, 10.41], [3.92, 1.31, 10.62], [0.0, 6.43, 11.0], [1.96, 5.31, 11.64], [1.96, 2.65, 12.73], [0.0, 1.53, 13.4], [0.0, 6.63, 13.66], [1.96, 4.78, 13.92], [0.0, 3.65, 14.59], [3.92, 0.99, 15.7], [0.0, 6.83, 16.37], [1.96, 4.98, 16.63], [3.92, 3.12, 16.89], [1.96, 1.99, 17.56], [3.92, 6.3, 18.67], [1.96, 5.17, 19.33], [0.0, 3.32, 19.6], [1.96, 1.46, 19.86], [0.0, 0.34, 20.52], [1.99, 4.64, 21.61], [0.03, 3.52, 22.31], [2.05, 1.65, 22.47], [2.02, 6.79, 22.81], [0.04, 5.6, 23.46], [0.22, 2.93, 24.58], [2.13, 1.9, 25.43], [3.86, 0.17, 25.83], [0.47, 5.21, 25.74], [2.36, 3.97, 26.41], [3.92, 12.93, 6.93], [1.96, 11.8, 7.51], [0.0, 9.79, 7.94], [1.96, 8.01, 8.07], [3.92, 6.9, 8.72], [1.96, 11.31, 9.79], [3.92, 10.14, 10.41], [1.96, 8.27, 10.62], [1.96, 13.4, 11.0], [0.0, 12.28, 11.64], [3.92, 9.62, 12.73], [1.96, 8.49, 13.4], [1.96, 13.6, 13.66], [3.92, 11.74, 13.92], [1.96, 10.62, 14.59], [1.96, 7.96, 15.7], [1.96, 13.79, 16.37], [0.0, 11.94, 16.63], [1.96, 10.09, 16.89], [0.0, 8.96, 17.56], [1.96, 13.26, 18.67], [0.0, 12.13, 19.33], [1.96, 10.28, 19.6], [3.92, 8.43, 19.86], [1.96, 7.3, 20.52], [3.89, 11.7, 21.68], [1.92, 10.53, 22.39], [3.83, 8.71, 22.55], [3.88, 13.83, 22.79], [1.93, 12.75, 23.59], [1.8, 10.05, 24.63], [3.78, 8.85, 25.33], [1.86, 7.16, 25.19], [1.73, 12.2, 25.87], [3.73, 11.04, 26.32], [3.39, 6.0, 39.15], [1.43, 7.39, 37.97], [3.38, 8.78, 36.47], [1.42, 7.39, 35.08], [3.38, 6.0, 33.72], [1.41, 7.38, 32.34], [3.36, 5.96, 31.01], [1.38, 7.38, 29.53], [3.33, 6.07, 28.3], [3.39, 8.78, 39.15], [1.43, 10.17, 37.97], [3.38, 11.57, 36.47], [1.42, 10.18, 35.08], [3.38, 8.78, 33.72], [1.42, 10.24, 32.34], [3.37, 8.79, 31.02], [1.45, 10.11, 29.54], [3.36, 8.72, 28.29], [3.39, 11.57, 39.15], [1.43, 12.96, 37.97], [3.38, 0.43, 36.47], [1.42, 12.96, 35.08], [3.38, 11.57, 33.72], [1.44, 13.01, 32.27], [3.41, 11.62, 30.88], [1.48, 12.96, 29.38], [3.45, 11.45, 28.29], [3.39, 0.43, 39.15], [1.43, 1.82, 37.97], [3.38, 3.21, 36.47], [1.42, 1.82, 35.08], [3.38, 0.43, 33.72], [1.41, 1.78, 32.25], [3.4, 0.45, 30.68], [1.38, 1.83, 29.29], [3.45, 0.39, 27.94], [3.39, 3.21, 39.15], [1.43, 4.6, 37.97], [3.38, 6.0, 36.47], [1.42, 4.61, 35.08], [3.38, 3.21, 33.72], [1.41, 4.53, 32.33], [3.35, 3.16, 30.84], [1.36, 4.63, 29.52], [3.3, 3.31, 28.15]], "relaxed_positions_A": [[1.96, 5.97, 6.93], [3.92, 4.84, 7.51], [1.97, 2.83, 7.94], [3.92, 1.05, 8.07], [1.96, 13.87, 8.72], [0.0, 4.35, 9.79], [1.96, 3.18, 10.41], [3.92, 1.31, 10.62], [0.0, 6.43, 11.0], [1.96, 5.31, 11.64], [1.96, 2.65, 12.73], [0.0, 1.53, 13.4], [0.0, 6.63, 13.66], [1.96, 4.78, 13.92], [0.0, 3.65, 14.59], [3.92, 0.99, 15.7], [0.0, 6.83, 16.37], [1.96, 4.98, 16.63], [3.92, 3.12, 16.89], [1.96, 1.99, 17.56], [3.92, 6.3, 18.67], [1.96, 5.17, 19.33], [0.0, 3.32, 19.6], [1.96, 1.46, 19.86], [0.0, 0.34, 20.52], [1.99, 4.6, 21.61], [0.03, 3.49, 22.31], [2.05, 1.62, 22.53], [1.99, 6.75, 22.82], [0.02, 5.56, 23.49], [0.21, 2.87, 24.59], [2.12, 1.84, 25.41], [3.86, 0.11, 25.87], [0.45, 5.14, 25.76], [2.34, 3.89, 26.43], [3.92, 12.93, 6.93], [1.96, 11.8, 7.51], [0.0, 9.79, 7.94], [1.96, 8.01, 8.07], [3.92, 6.9, 8.72], [1.96, 11.31, 9.79], [3.92, 10.14, 10.41], [1.96, 8.27, 10.62], [1.96, 13.4, 11.0], [0.0, 12.28, 11.64], [3.92, 9.62, 12.73], [1.96, 8.49, 13.4], [1.96, 13.6, 13.66], [3.92, 11.74, 13.92], [1.96, 10.62, 14.59], [1.96, 7.96, 15.7], [1.96, 13.79, 16.37], [0.0, 11.94, 16.63], [1.96, 10.09, 16.89], [0.0, 8.96, 17.56], [1.96, 13.26, 18.67], [0.0, 12.13, 19.33], [1.96, 10.28, 19.6], [3.92, 8.43, 19.86], [1.96, 7.3, 20.52], [3.89, 11.65, 21.68], [1.93, 10.5, 22.39], [3.84, 8.66, 22.62], [3.9, 13.8, 22.8], [1.94, 12.73, 23.62], [1.81, 10.0, 24.64], [3.79, 8.8, 25.32], [1.87, 7.08, 25.21], [1.74, 12.14, 25.88], [3.74, 10.99, 26.35], [3.38, 5.95, 39.16], [1.42, 7.35, 37.98], [3.38, 8.74, 36.48], [1.42, 7.35, 35.09], [3.38, 5.95, 33.72], [1.42, 7.34, 32.35], [3.37, 5.93, 31.04], [1.4, 7.35, 29.58], [3.35, 6.02, 28.35], [3.38, 8.74, 39.16], [1.42, 10.13, 37.98], [3.38, 11.52, 36.48], [1.42, 10.13, 35.09], [3.38, 8.74, 33.72], [1.42, 10.18, 32.35], [3.38, 8.74, 31.05], [1.44, 10.07, 29.57], [3.37, 8.69, 28.33], [3.38, 11.52, 39.16], [1.42, 12.92, 37.98], [3.38, 0.38, 36.48], [1.42, 12.92, 35.09], [3.38, 11.53, 33.72], [1.43, 12.96, 32.29], [3.4, 11.55, 30.93], [1.47, 12.92, 29.43], [3.45, 11.42, 28.33], [3.38, 0.38, 39.16], [1.42, 1.78, 37.98], [3.38, 3.17, 36.48], [1.42, 1.78, 35.09], [3.38, 0.38, 33.72], [1.41, 1.75, 32.26], [3.4, 0.4, 30.74], [1.38, 1.79, 29.34], [3.43, 0.34, 28.0], [3.38, 3.17, 39.16], [1.42, 4.56, 37.98], [3.38, 5.95, 36.48], [1.42, 4.56, 35.09], [3.38, 3.17, 33.72], [1.41, 4.5, 32.34], [3.35, 3.14, 30.87], [1.37, 4.6, 29.54], [3.28, 3.27, 28.19]], "largest_force_eV_per_A": 0.041}, "run_times": ["structure search with the learned potential PET-MAD and D3 (115 atoms): 141 s on 16 vCPUs (Intel Xeon).", "r²SCAN+rVV10 potentials and edges of a bulk crystal in our DFT code (5 atoms): 6 s on 16 vCPUs (AMD EPYC).", "HSE06 band edges of a bulk crystal in our DFT code (5 atoms): 7 s on 16 vCPUs (AMD EPYC).", "r²SCAN+rVV10 relaxation of a slab in our DFT code, 3 runs (45 to 115 atoms): 38 to 501 s each on 16 vCPUs (AMD EPYC).", "r²SCAN+rVV10 single point of a slab in our DFT code, 3 runs (45 to 115 atoms): 34 to 207 s each on 16 vCPUs (AMD EPYC)."]}